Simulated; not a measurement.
{"formula": "BaSr2Ge3S9", "space_group": "P-1", "property": "Bader charges", "method": {"name": "r²SCAN+rVV10, with Bader's analysis of the density", "program": "our DFT code", "known_error": "In our tests on over 100 crystals, our DFT code's and VASP's mean charges of an element differed by 0.01 e in the median, and by about 0.3 e at most, in perchlorates, where our DFT code's match a calculation with all the electrons."}, "notes": ["Sites are numbered by element in the order of the structure's list, and are given only where an element's atoms differ by 0.05 e or more.", "A Bader charge is not an oxidation state: in a salt it's usually smaller, and in an alloy it also counts how the atoms share the space.", "Our own script averages the atoms' charges, and gives any maximum of the density on a bond between two like atoms of a non-metal or metalloid to those atoms.", "The remaining notes are on the crystal's structure and ground state.", "The gap in r²SCAN+rVV10 is typically 20 to 30% too narrow, by our tests."], "values": {"mean_charges_e": {"Ba": 1.55, "Sr": 1.58, "Ge": 1.45, "S": -1.01}, "charges_of_unlike_sites_e": {"S1": -1.1, "S2": -0.91, "S3": -1.06, "S4": -1.05, "S5": -1.07, "S6": -1.04, "S7": -1.07, "S8": -0.9, "S9": -0.85}, "mean_basin_volumes_Å3": {"Ba": 28.1, "Sr": 19.3, "Ge": 12.8, "S": 31.3}}, "structure": {"cell": {"a": 8.425, "b": 8.426, "c": 11.909, "alpha": 91, "beta": 109.08, "gamma": 103.39}, "sites": [["Ba", "2i", 0.1503, 0.0808, 0.3532], ["Sr", "2i", 0.2269, 0.5753, 0.6932], ["Sr", "2i", 0.2451, 0.2477, 1.001], ["Ge", "2i", 0.2528, 0.7697, 0.0379], ["Ge", "2i", 0.2954, 0.5602, 0.3154], ["Ge", "2i", 0.3603, 0.0896, 0.6967], ["S", "2i", 0.0657, 0.8734, 0.9091], ["S", "2i", 0.1083, 0.6463, 0.1562], ["S", "2i", 0.1492, 0.456, 0.4277], ["S", "2i", 0.1852, 0.8766, 0.5787], ["S", "2i", 0.2001, 0.2311, 0.7416], ["S", "2i", 0.3677, 0.6089, 0.9654], ["S", "2i", 0.4002, 0.371, 0.2615], ["S", "2i", 0.4539, 0.995, 0.1462], ["S", "2i", 0.4818, 0.7965, 0.4151]], "relaxed_in": "r²SCAN+rVV10", "starting_structure": "a guess, made by putting other elements into another crystal's structure, and relaxing or resizing it with learned potentials"}, "ground_state": {"method": "r²SCAN+rVV10", "program": "our DFT code", "energy_above_hull_meV_per_atom": 0, "magnetic_order": "none"}, "run_times": {"this_property": ["Our DFT code, r²SCAN+rVV10 single point with Bader charges (30 atoms, 60 k-points): 40 s on 16 vCPUs (AMD EPYC)."]}}